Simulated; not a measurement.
{"formula": "Ba2CuGaS4", "space_group": "P2_1/m", "property": "elastic stiffness", "method": {"name": "r²SCAN, from the stresses under strains of about 1% with the atoms relaxed, at 0 K", "program": "dft", "known_error": "In our tests of r²SCAN on semiconductors and insulators without moments, the bulk modulus was typically 6% from the measured one (167 crystals), and the shear modulus 4%, mostly too high (57)."}, "notes": ["The constants are the independent ones, in Voigt's notation, with x along a and y in the plane of a and b.", "The first three moduli are a polycrystal's, as Hill's means of Reuss's and Voigt's bounds, and they give the sound speeds and the Debye temperature. The hydrostatic bulk modulus is a single crystal's, in the limit of zero pressure. The minimum conductivity is Cahill's estimate of what vibrations alone would carry in the same solid fully disordered, at high temperature, and isn't the crystal's.", "An elastically stable crystal can still have unstable vibrations.", "The remaining notes are on the crystal's structure and ground state.", "r²SCAN puts Cu's and Ag's filled d levels too high, so such a compound's gap is typically 0.6 to 1.1 eV too narrow, and can close."], "values": {"bulk_modulus_GPa": 55.3, "shear_modulus_GPa": 28.8, "young_modulus_GPa": 73.7, "poisson_ratio": 0.28, "elastically_stable": true, "elastic_constants_GPa": {"C11": 100, "C12": 37.9, "C13": 41.0, "C22": 82.1, "C23": 22.8, "C33": 119, "C44": 24.2, "C55": 40.9, "C66": 20.2, "C15": -10.1, "C25": 4.3, "C35": 3.3, "C46": -1.5}, "density_g_per_cm3": 4.57, "hydrostatic_bulk_modulus_GPa": 54.4, "bulk_modulus_bounds_GPa": [54.4, 56.1], "shear_modulus_bounds_GPa": [27.3, 30.4], "universal_anisotropy_index": 0.61, "bulk_over_shear_modulus": 1.92, "young_moduli_along_x_y_z_GPa": [70.7, 65.8, 101], "linear_compressibilities_along_x_y_z_per_TPa": [4.57, 8.65, 5.16], "longitudinal_sound_speed_km_per_s": 4.53, "transverse_sound_speed_km_per_s": 2.51, "mean_sound_speed_km_per_s": 2.8, "debye_temperature_K": 287, "minimum_lattice_thermal_conductivity_W_per_m_K": 0.63}, "structure": {"cell": {"a": 7.243, "b": 6.963, "c": 8.046, "beta": 106.23}, "sites": [["Ba", "2e", 0.2429, 0.25, 0.4377], ["Ba", "2e", 0.2555, 0.25, 0.9369], ["Cu", "2e", 0.737, 0.25, 0.3087], ["Ga", "2e", 0.7129, 0.25, 0.8024], ["S", "2e", 0.891, 0.25, 0.0917], ["S", "2e", 0.8915, 0.25, 0.6032], ["S", "4f", 0.4933, 0.003, 0.2513]], "relaxed_in": "r²SCAN", "starting_structure": "a guess, made by putting other elements into another crystal's structure, and relaxing or resizing it with learned potentials"}, "ground_state": {"method": "r²SCAN", "program": "dft", "energy_above_hull_meV_per_atom": 7, "magnetic_order": "none"}, "run_times": {"this_property": ["r²SCAN relaxation in a fixed cell for the elastic constants, 9 runs (16 atoms, 60 k-points): from 12 s (4 steps) to 35 s (5 steps) on 16 vCPUs (AMD EPYC), summing to 3.0 min."]}}